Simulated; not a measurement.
{"reaction": "Ir(CH2CHCHCH2)Cp + HCl → Ir(CH2CHCHCH2)Cl + CpH", "what": "Protolysis in the gas: the Cl of HCl takes the place of Cp on Ir, and that leaves with its H.", "abbreviations": {"CpH": "cyclopentadiene, C5H6", "Cp": "cyclopentadienyl, C5H5", "CH2CHCHCH2": "butadiene"}, "about": "One reaction of two uncharged molecules in the gas. The first is a precursor for atomic layer or chemical vapour deposition, a fragment of one or the product of its earlier exchanges, and the other a co-reactant, etchant, by-product or radical that it may meet. Such reactions run where doses overlap, and are only analogues of those on a surface. The reaction was listed by rule, so the same pair may react faster in another way, and its molecules may never have been made. Each is taken as a monomer, though some, such as BH3 and many of Al's, dimerise. Formulas show which atoms are joined, and no multiple bonds.", "method": {"program": "PySCF 2.15.1, in Gaussian basis sets with density fitting. Elements beyond Kr have scalar-relativistic core potentials, and lighter ones no relativity.", "search": "The learned potential OrbMol-v2 searched each molecule's shapes, conformers and spins. It sought the path from random guesses with the bonds half made, and by drawing the free molecules together, and followed each saddle down on both sides. Isomers of one complex are taken to interconvert freely.", "structures": "The lowest few forms of each molecule and the lowest path's saddles were relaxed in ωB97X-D3(BJ), in def2-TZVP with def2-SVP on C and H. So were that path's intermediates, and the reactants' complex and the deepest one where the potential binds them by over 34 kJ/mol, in one whole spin. That functional also gave the harmonic vibrations (by finite differences), the dipoles, the Mayer bond orders and the Hirshfeld charges, whose free atoms are spherical, spin-restricted Hartree–Fock ones.", "energies": "Single points on those structures in def2-TZVPD, with no counterpoise correction. ωB97M-V is the main method, and each molecule has the spin that is lowest in it. Open shells are unrestricted, and so is a singlet saddle, pair's complex or molecule with a partly filled d shell, where ωB97X-D3(BJ) finds that lower. Those states were tested for stability only in that functional, from which the others start. The d⁰ molecules of Cr, Ru and Os were tested too, unless a doubt says otherwise, but are taken as open shells only where all four functionals prefer that by 8 kJ/mol or more, since exact exchange favours it. Other singlet molecules are restricted and untested. r²SCAN has no exact exchange, and usually puts barriers too low. Spin–orbit coupling is left out, but for the levels of free O, OH and halogen atoms, which are from separate first-order PBE0 runs in our DFT code.", "CCSD(T)": "On restricted Hartree–Fock orbitals with a frozen core, in def2-TZVPP, plus MP2's change on going to def2-QZVPP. It isn't extrapolated to a complete basis. Transition metals' outer s and p shells, and the d shells of Ga to Br and In to I, are correlated in these valence bases with no counterpoise correction, which overbinds their saddles and complexes (by up to 26 kJ/mol, or 39%, in a few tests in MP2).", "thermal_terms": "Ideal gases at 1 bar, of rigid rotors with unscaled harmonic vibrations, each in one conformer. The entropy of modes under about 100 cm⁻¹ is damped by Grimme's formula. All the methods share these terms.", "rates": "Transition-state theory from the free reactants over each saddle, with Eckart's tunnelling. That is in series with their meeting, as hard spheres 5 Å across, and with the products' parting, by detailed balance with such a meeting (or for a single product, with its falling apart at kT/h). They're forward rates, in the limit of high pressure, with any complex in a steady state. An error of 10 kJ/mol changes one eightfold at 300 °C. The shared entropies' error can be tenfold too, and isn't in the spread."}, "known_errors": ["Against measurements on small molecules, ωB97M-V missed three of our five marks. Its reaction enthalpies are off by 7 kJ/mol on average (8%) in 27 cases with no transition metal, which passed, and by 20 (24%) in 14 with one, which missed. Its 16 rates of abstraction are off threefold on average, which passed. Its 12 other rates are off twentyfold, and their changes between like cases by 106%, which missed. The worst are its only two of transition metals: Ti(NMe2)4 with NH3 is ten million times too slow, for no known reason, and Fe(CO)4 with H2, which changes spin, 20,000 times too fast. Its 20 activation energies are off by 7 kJ/mol (42%), which missed. In that order CCSD(T), which lacks that Ti case, is off by 6%, 16%, elevenfold, eightfold and 21%. Four more cases have no calculated rate. Nearly all the rates are of silanes and germanes, and none is of Mo, W, Ru, Rh or Ir, nor of an exchange between centres, a silylation, an addition to an oxo or a transfer of O.", "In 47 random cases with a rate, most of them small, a separate search from other random starts gave one over ten times higher in 1 (2%), by 300,000 times, and over ten times lower in 2.", "DFT refines only the potential's lowest saddle for a stage, unless that fails. "], "molecules": {"Ir(CH2CHCHCH2)Cp": {"spin": "singlet", "reacting_bonds": ["Ir–C 2.19 Å, order 0.49; summed over that group's 5 donor atoms, 2.16"], "charges_e": ["Ir +0.15"], "dipole_D": 1.31, "symmetry_number": 1}, "HCl": {"spin": "singlet", "reacting_bonds": ["H–Cl 1.28 Å, order 0.99"], "dipole_D": 1.26, "symmetry_number": 1}, "Ir(CH2CHCHCH2)Cl": {"spin": "singlet", "reacting_bonds": ["Ir–Cl 2.23 Å, order 0.97"], "charges_e": ["Ir +0.16"], "dipole_D": 4.29, "symmetry_number": 1}, "CpH": {"spin": "singlet", "reacting_bonds": ["H–C 1.11 Å, order 0.92"], "dipole_D": 0.49, "symmetry_number": 2}}, "reaction_enthalpy_at_298_K_kJ_mol": {"ωB97M-V": 114.2, "PW6B95-D3(BJ)": 109.0, "PBE0-D3(BJ)": 108.1, "r²SCAN-D4": 94.5, "CCSD(T)": 118.4, "range": "23.9 kJ/mol, 22% of their mean size", "signs": "agree"}, "of_which_zero_point_kJ_mol": 6.6, "reaction_entropy_at_298_K_J_mol_K": 49.9, "ωB97M-V_reaction_free_energy_at_1_bar_kJ_mol": {"100 °C": 95.7, "200 °C": 91.0, "300 °C": 86.7, "400 °C": 82.5}, "paths": [{"whole_spin": "singlet", "tries": 224, "path": "The lowest found. A lower one may exist.", "stages": [{"saddle_between": "the reactants' complex and the products' complex, by descents in DFT", "imaginary_mode_cm-1": "282i", "enthalpy_over_the_free_reactants_at_298_K_kJ_mol": {"ωB97M-V": 120.7, "PW6B95-D3(BJ)": 116.1, "PBE0-D3(BJ)": 100.5, "r²SCAN-D4": 86.2, "range": "34.5 kJ/mol, 33% of their mean size", "signs": "agree"}, "of_which_zero_point_kJ_mol": -4.9, "entropy_at_298_K_J_mol_K": -132.5, "parting": ["Ir–C 2.27 Å, order 0.41; summed over that group's 5 donor atoms, 0.98", "H–Cl 1.43 Å, order 0.64"], "forming": ["Ir–Cl 2.45 Å, order 0.42", "H–C 1.58 Å, order 0.27"], "charge_on_the_first_reactants_atoms_e": -0.02, "structure_Å": "Ir 0.00 0.00 0.00; C 0.38 -1.53 -1.37; H 1.44 -1.55 -1.67; H -0.03 -2.52 -1.16; C -0.52 -0.57 -1.95; H -1.55 -0.80 -2.22; C -0.08 0.80 -1.91; H -0.78 1.60 -2.17; C 1.22 1.04 -1.33; H 2.09 0.45 -1.66; H 1.47 2.08 -1.11; C 1.16 0.81 1.77; H 2.17 0.90 1.37; C 0.78 -0.07 2.81; H 1.38 -0.91 3.17; C -0.50 0.33 3.30; H -0.98 -0.06 4.20; C -0.89 1.48 2.57; H -1.83 2.03 2.70; C 0.09 1.78 1.61; H 0.12 2.68 0.99; Cl -1.71 -1.33 1.16; H -1.31 -0.62 2.33"}], "lowest_complexes_found": [{"what": "the reactants' complex", "enthalpy_over_the_free_reactants_at_298_K_kJ_mol": {"ωB97M-V": -31.8, "PW6B95-D3(BJ)": -30.8, "PBE0-D3(BJ)": -35.9, "r²SCAN-D4": -36.6, "range": "5.8 kJ/mol, 17% of their mean size", "signs": "agree"}, "entropy_at_298_K_J_mol_K": -127.2, "parting": ["Ir–C 2.20 Å, order 0.46; summed over that group's 5 donor atoms, 2.13", "H–Cl 1.32 Å, order 0.86"], "forming": ["Ir–Cl 3.69 Å, order 0.04", "H–C 2.72 Å, order 0.00"], "charge_on_the_first_reactants_atoms_e": 0.1}]}], "rates": {"°C": [100, 200, 300, 400], "log10_rate_constant_cm3_per_molecule_and_s": {"ωB97M-V": [-30.3, -26.6, -24.1, -22.4], "PW6B95-D3(BJ)": [-29.6, -26.1, -23.7, -22.0], "PBE0-D3(BJ)": [-27.5, -24.3, -22.3, -20.8], "r²SCAN-D4": [-25.5, -22.8, -21.0, -19.7], "range": [4.8, 3.8, 3.1, 2.7]}, "ωB97M-V_log10_chance_per_collision": [-20.8, -17.2, -14.8, -13.1], "ωB97M-V_limited_at_300_°C_by": "a saddle", "ωB97M-V_tunnelling_factor_at_the_highest_saddle": [1.0, 1.0, 1.0, 1.0]}, "run_times": ["search over shapes, conformers and spins, with the learned potential OrbMol-v2, 4 runs (2 to 21 atoms): 10 to 171 s each on 4 vCPUs (AMD EPYC).", "ωB97X-D3(BJ) relaxations and vibrations, and single points in four functionals, in PySCF, 2 runs (12 to 21 atoms): 412 to 1,372 s each on 8 vCPUs (AMD EPYC, Intel Xeon).", "ωB97X-D3(BJ) relaxations and vibrations, and single points in four functionals, in PySCF, 2 runs (2 to 11 atoms): 8 to 154 s each on 4 vCPUs (AMD EPYC).", "search for a reaction's path, with the learned potential OrbMol-v2, 2 runs (23 atoms): 1,109 to 1,264 s each on 16 vCPUs (AMD EPYC).", "ωB97X-D3(BJ) saddle search and vibrations, and single points in four functionals, in PySCF (23 atoms): 4,560 s on 8 vCPUs (AMD EPYC).", "ωB97X-D3(BJ) relaxation of a complex, its vibrations, and single points in four functionals, in PySCF (23 atoms): 2,528 s on 8 vCPUs (AMD EPYC).", "CCSD(T) in a triple-zeta basis, and MP2 in that and a quadruple-zeta one, in PySCF (21 atoms): 8,055 s on 32 vCPUs (Intel Xeon).", "CCSD(T) in a triple-zeta basis, and MP2 in that and a quadruple-zeta one, in PySCF (2 atoms): 4 s on 4 vCPUs (AMD EPYC).", "CCSD(T) in a triple-zeta basis, and MP2 in that and a quadruple-zeta one, in PySCF (12 atoms): 1,249 s on 16 vCPUs (Intel Xeon).", "CCSD(T) in a triple-zeta basis, and MP2 in that and a quadruple-zeta one, in PySCF (11 atoms): 295 s on 8 vCPUs (AMD EPYC)."]}